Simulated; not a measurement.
{"series": "Reactions with (CH3)2NNH2 in the gas: protolysis, by its H–CH3N(CH3)NH, at a precursor's dmap", "what_changes": "the precursor, which may be a fragment of one or the product of its earlier exchanges, and may never have been made", "about": "These values are gathered from the members' own records, and the series may have further members that aren't given here. A pair of members is compared in the methods that have both. The methods disagree on it if two put it in opposite orders, each by more than any stated margin, and it's otherwise too close to tell if one is within that margin. Signs are counted likewise. A percentage is null where the mean size is within the margin. Agreement between methods doesn't show that they're right.", "quantities": [{"quantity": "the reaction's enthalpy at 298 K, in kJ/mol", "methods_and_checks": ["Single points in def2-TZVPD in PySCF, on ωB97X-D3(BJ) structures (or in a few cases ωB97X-V's) that the learned potential OrbMol-v2 proposed, with harmonic thermal terms. Each is one reaction of free molecules in the gas, which was listed by rule, and the pair may react faster in another way. Against measurements on small molecules, ωB97M-V missed three of our five marks. Its reaction enthalpies are off by 7 kJ/mol on average (8%) in 27 cases with no transition metal, which passed, and by 20 (24%) in 14 with one, which missed. Its 16 rates of abstraction are off threefold on average, which passed. Its 12 other rates are off twentyfold, and their changes between like cases by 106%, which missed. The worst are its only two of transition metals: Ti(NMe2)4 with NH3 is ten million times too slow, for no known reason, and Fe(CO)4 with H2, which changes spin, 20,000 times too fast. Its 20 activation energies are off by 7 kJ/mol (42%), which missed. In that order CCSD(T), which lacks that Ti case, is off by 6%, 16%, elevenfold, eightfold and 21%. Four more cases have no calculated rate. Nearly all the rates are of silanes and germanes, and none is of Mo, W, Ru, Rh or Ir, nor of an exchange between centres, a silylation, an addition to an oxo or a transfer of O."], "members": [{"member": "Cu(dmap)2 + (CH3)2NNH2 → Cu(CH3N(CH3)NH)(dmap) + Hdmap (dmap is 1-dimethylamino-2-propoxide, C5H12NO)", "ωB97M-V": 87.0, "PW6B95-D3(BJ)": 81.8, "PBE0-D3(BJ)": 80.0, "r²SCAN-D4": 77.9}, {"member": "Ni(dmap)2 + (CH3)2NNH2 → Ni(CH3N(CH3)NH)(dmap) + Hdmap (dmap is 1-dimethylamino-2-propoxide, C5H12NO)", "note": "Its own record has doubts.", "ωB97M-V": 75.9, "PW6B95-D3(BJ)": 71.9, "PBE0-D3(BJ)": 67.8, "r²SCAN-D4": 61.9}], "agreement": {"margin": 4.0, "all methods": {"on_each_member's_sign": {"agree": 2, "disagree": 0}, "on_each_pair's_order": {"agree": 1, "disagree": 0}}, "PW6B95-D3(BJ) against ωB97M-V": {"on_each_member's_sign": {"agree": 2, "disagree": 0}, "on_each_pair's_order": {"agree": 1, "disagree": 0}, "mean_difference": -4.6, "mean_absolute_difference_as_percent_of_the_mean_size": 5.6, "mean_absolute_difference_in_changes_between_members_as_percent_of_their_mean_size": 10.8}, "PBE0-D3(BJ) against ωB97M-V": {"on_each_member's_sign": {"agree": 2, "disagree": 0}, "on_each_pair's_order": {"agree": 1, "disagree": 0}, "mean_difference": -7.55, "mean_absolute_difference_as_percent_of_the_mean_size": 9.3, "mean_absolute_difference_in_changes_between_members_as_percent_of_their_mean_size": 9.9}, "r²SCAN-D4 against ωB97M-V": {"on_each_member's_sign": {"agree": 2, "disagree": 0}, "on_each_pair's_order": {"agree": 1, "disagree": 0}, "mean_difference": -11.6, "mean_absolute_difference_as_percent_of_the_mean_size": 14.2, "mean_absolute_difference_in_changes_between_members_as_percent_of_their_mean_size": 44.1}}}, {"quantity": "the enthalpy of the fastest path's highest saddle over the free reactants at 298 K, in kJ/mol", "methods_and_checks": ["Single points in def2-TZVPD in PySCF, on ωB97X-D3(BJ) structures (or in a few cases ωB97X-V's) that the learned potential OrbMol-v2 proposed, with harmonic thermal terms. Each is one reaction of free molecules in the gas, which was listed by rule, and the pair may react faster in another way. Against measurements on small molecules, ωB97M-V missed three of our five marks. Its reaction enthalpies are off by 7 kJ/mol on average (8%) in 27 cases with no transition metal, which passed, and by 20 (24%) in 14 with one, which missed. Its 16 rates of abstraction are off threefold on average, which passed. Its 12 other rates are off twentyfold, and their changes between like cases by 106%, which missed. The worst are its only two of transition metals: Ti(NMe2)4 with NH3 is ten million times too slow, for no known reason, and Fe(CO)4 with H2, which changes spin, 20,000 times too fast. Its 20 activation energies are off by 7 kJ/mol (42%), which missed. In that order CCSD(T), which lacks that Ti case, is off by 6%, 16%, elevenfold, eightfold and 21%. Four more cases have no calculated rate. Nearly all the rates are of silanes and germanes, and none is of Mo, W, Ru, Rh or Ir, nor of an exchange between centres, a silylation, an addition to an oxo or a transfer of O."], "members": [{"member": "Cu(dmap)2 + (CH3)2NNH2 → Cu(CH3N(CH3)NH)(dmap) + Hdmap (dmap is 1-dimethylamino-2-propoxide, C5H12NO)", "ωB97M-V": 15.5, "PW6B95-D3(BJ)": 20.3, "PBE0-D3(BJ)": 10.5, "r²SCAN-D4": 9.8}, {"member": "Ni(dmap)2 + (CH3)2NNH2 → Ni(CH3N(CH3)NH)(dmap) + Hdmap (dmap is 1-dimethylamino-2-propoxide, C5H12NO)", "note": "Its own record has doubts.", "ωB97M-V": 53.9, "PW6B95-D3(BJ)": 56.7, "PBE0-D3(BJ)": 48.1, "r²SCAN-D4": 47.3}], "agreement": {"margin": 4.0, "all methods": {"on_each_member's_sign": {"agree": 2, "disagree": 0}, "on_each_pair's_order": {"agree": 1, "disagree": 0}}, "PW6B95-D3(BJ) against ωB97M-V": {"on_each_member's_sign": {"agree": 2, "disagree": 0}, "on_each_pair's_order": {"agree": 1, "disagree": 0}, "mean_difference": 3.8, "mean_absolute_difference_as_percent_of_the_mean_size": 11.0, "mean_absolute_difference_in_changes_between_members_as_percent_of_their_mean_size": 5.2}, "PBE0-D3(BJ) against ωB97M-V": {"on_each_member's_sign": {"agree": 2, "disagree": 0}, "on_each_pair's_order": {"agree": 1, "disagree": 0}, "mean_difference": -5.4, "mean_absolute_difference_as_percent_of_the_mean_size": 15.6, "mean_absolute_difference_in_changes_between_members_as_percent_of_their_mean_size": 2.1}, "r²SCAN-D4 against ωB97M-V": {"on_each_member's_sign": {"agree": 2, "disagree": 0}, "on_each_pair's_order": {"agree": 1, "disagree": 0}, "mean_difference": -6.15, "mean_absolute_difference_as_percent_of_the_mean_size": 17.7, "mean_absolute_difference_in_changes_between_members_as_percent_of_their_mean_size": 2.3}}}]}